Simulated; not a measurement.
{"material": "Cmcm Pd₃S(001) on I-42d CuBS₂(110)", "family": "metals on semiconductors and insulators", "design": {"substrate": "CuBS2", "film": "Pd3S", "fit": 1}, "method": "One abrupt interface between two stoichiometric slabs in vacuum, at 0 K, with the film strained to the substrate. Indices are on the axes of each space group's standard setting. Each crystal was relaxed beforehand in r²SCAN+rVV10 in VASP. The learned potential PET-MAD ranked its faces and endings, and with D3 chose the arrangement, and but for magnetic metals and some other magnets set the film's thinning and inner displacements and each slab's far face, which DFT holds as they are. r²SCAN+rVV10 in our DFT code (PAW, 480 eV, dipole correction) relaxed up to 6 Å on each side of the interface, and the same atoms of each slab alone, for up to three pairs of endings. The values are those of the pair with the highest work of separation less the cost of its two cuts, which is the potential's less what the bare slabs gain in DFT. Band edges are those of the unstrained bulk crystals in HSE06, plus any spin–orbit shift from r²SCAN in VASP, lined up by the atoms' potentials in each slab's middle, and followed to the interface along any field there.", "check_against_measurements": {"summary": "The barriers were compared with published measurements on 249 pairs, whatever face was measured and with a pair's two barriers related by its measured gap, and were 0.45 eV off for electrons and 0.53 for holes (root mean square), with the largest misses on wide gaps. Their differences between two substrates under one metal beat predicting none, though for electrons only narrowly without the gaps of over 5 eV, but those between two metals on one substrate didn't: they were 0.44 eV off against 0.38, though 70% of those measured at 0.2 eV or more had the right sign. The works were compared with those of 62 pairs, mostly from liquid drops on ceramics or glass and then raised by 28% (the median by which the solid metals' calculated surface energies exceed their liquids' measured surface tensions), and were 0.76 J/m² too high on average, most of all on nitrides, SiC and diamond, and their differences were worse than predicting none (1.04 against 0.54 J/m²). The dipole is unchecked. Where two metals' barriers were calculated to differ by 0.65 eV or more, the measured difference was typically a third of that, so a ranking of metals is the calculation's, and may not hold in real contacts. The 25 electron barriers that were calculated at 0.6 eV or less, with 1.5 eV or more for holes, were 0.5 eV too low on average. About a fifth of the library was added after this comparison: most of its magnets, ordered alloys and semimetals, every crystal of over 24 atoms, and those with Pr, Nd or a noble gas. Eleven electron barriers with those metals, seven of them Cr's, were then 0.77 eV off, or 0.43 without Cr on BN, which was 2.2 eV too low. Three more were stopped unfinished.", "properties": {"electron barrier": {"bar": "missed, with an error in a change of substrate of 0.63 eV, against a bar of 0.40 and 1.31 for predicting no change", "least_change_taken_as_resolved": "0.65 eV"}, "hole barrier": {"bar": "missed, with an error in a change of substrate of 0.80 eV, against a bar of 0.40 and 1.71 for predicting no change", "least_change_taken_as_resolved": "0.8 eV"}}, "failed": {"a barrier's change between two metals on one substrate": "an error of 0.44 eV, against a bar of 0.40 and 0.38 for predicting no change", "work of separation": "an error in a change of 1.04 J/m², against a bar of 0.45 and 0.54 for predicting no change"}}, "known_limit": "Against measurements of liquid metals on crystals with a gap, this method's works of separation did worse than predicting no change. They are those of ideal, clean faces, and can be many times the measured ones, above all on diamond, SiC and nitrides. Our DFT code often warns that a k-mesh, which is shifted off Γ, lacks the crystal's symmetry. For 107 bulk crystals with that warning, the HSE06 gaps were within 0.1 eV of VASP's. Its effect on the slabs is untested.", "warnings": ["Nothing tests how far the two crystals would react in time, or whether this interface could be grown. Other faces, endings or oxygen contents can give very different values."], "caution": "Some of these results are doubtful; see the notes after them.", "substrate": {"formula": "CuBS2", "space_group": "I-42d", "lattice_lengths_A": [4.974, 4.974, 9.012], "face": "(110)", "cells_in_the_ending": 1, "outer_planes_before_relaxing": "CuBS, S at 0.4 Å, CuBS at 1.9 Å, S at 2.1 Å", "on_the_relaxed_bare_face": "each element's outermost atom lies at a depth of 0.0 Å for S, 0.8 Å for Cu and 1.0 Å for B", "hse06_gap_eV": 2.74, "r2scan_rvv10_gap_without_spin_orbit_coupling_eV": 1.91, "spin_orbit_coupling_included": true, "bare_ionisation_energy_eV": 6.03, "bare_electron_affinity_eV": 3.29}, "film": {"formula": "Pd3S", "space_group": "Cmcm", "lattice_lengths_A": [7.367, 5.358, 6.299], "face": "(001)", "cells_in_the_ending": 1, "outer_planes_before_relaxing": "Pd, Pd₂S at 1.6 Å", "on_the_relaxed_bare_face": "each element's outermost atom lies at a depth of 0.0 Å for S and 0.0 Å for Pd", "note": "The lattice lengths are the unstrained crystal's, and the bare levels the strained film's.", "bare_work_function_eV": 4.96}, "fit": "5 cells of Pd₃S(001) on 3 of CuBS₂(110), with [100] along [1-10], in 95.1 Å² and 212 atoms; the film is strained by +0.9% and −4.5% in the plane and +3.1% along its normal", "values": {"electron_barrier_eV": 1.53, "hole_barrier_eV": 1.2, "work_of_separation_J_per_m2": 0.98, "shortest_distance_across_A": 2.15, "interface_dipole_eV": 0.13}, "standard_errors": {}, "definitions": {"electron_barrier_eV": "The substrate's conduction edge less the Fermi level.", "hole_barrier_eV": "The Fermi level less the substrate's valence edge.", "work_of_separation_J_per_m2": "The energy to part the interface into two relaxed slabs, with the film still strained.", "shortest_distance_across_A": "The shortest distance between an atom of the substrate and one of the film.", "interface_dipole_eV": "How far joining raises the film's levels against the substrate's, from where a common vacuum level puts them."}, "search": ["the learned potential PET-MAD, with D3's dispersion, relaxed 32 placings of 2 pairs of endings, and has a work of separation of 0.94 J/m² for this one", "CuBS₂ ends, before relaxing and in one cell of its face, in CuBS, S at 0.4 Å, CuBS at 1.9 Å, S at 2.1 Å", "Pd₃S ends, before relaxing and in one cell of its face, in Pd, Pd₂S at 1.6 Å"], "other_endings": ["in the same DFT with Pd₃S ending in Pd₂S, Pd at 1.6 Å, which ranks 0.39 J/m² behind: electron barrier 1.72 eV, hole barrier 1.02 eV, dipole +0.44 eV and work of separation 0.58 J/m², with a bare work function of 5.45 eV for Pd₃S and S–B nearest across (its joined cell's furthest atom, of S, moved 0.75 Å)"], "bonding": "shortest distance across 2.15 Å (Pd–B, the film's atom first); contacts within 1.17 times their covalent radii and 0.7 Å of both atoms' shortest: Pd–B 1.1 per nm² at 2.15 Å, Pd–S 6.3 per nm² at 2.31–2.69 Å, Pd–Cu 7.4 per nm² at 2.48–2.93 Å", "structure": {"cell_A": [[4.329, 5.545, 0.0], [-12.82, 5.545, 0.0], [0.0, 0.0, 44.8]], "symbols": "S Cu B S S Cu B S S Cu B S S Cu B S S Cu B S S Cu B S S Cu B S S Cu B S S Cu B S S Cu B S S Cu B S S Cu B S S Cu B S S Cu B S S Cu B S S Cu B S S Cu B S S Cu B S S Cu B S S Cu B S S Cu B S S Cu B S S Cu B S S Cu B S S Cu B S S Cu B S S Cu B S S Cu B S S Cu B S S Cu B S S Cu B S S Cu B S S Cu B S Pd Pd S Pd Pd Pd S Pd Pd Pd S Pd Pd Pd S Pd Pd Pd S Pd Pd Pd S Pd Pd Pd S Pd Pd Pd S Pd Pd Pd S Pd Pd Pd S Pd Pd Pd S Pd Pd Pd S Pd Pd Pd S Pd Pd Pd S Pd Pd Pd S Pd Pd Pd S Pd Pd Pd S Pd Pd Pd S Pd Pd Pd S Pd Pd Pd S Pd", "substrate_atoms": 132, "positions_from_the_learned_potential_A": [[-5.33, 6.14, 6.8], [-4.69, 8.1, 7.59], [-6.69, 5.46, 7.73], [-7.01, 3.59, 7.43], [-2.21, 6.33, 8.83], [-4.45, 5.57, 8.83], [-7.77, 8.27, 9.02], [-5.94, 8.87, 9.25], [-7.41, 3.3, 10.6], [-7.1, 5.52, 10.8], [-4.94, 8.32, 10.8], [-5.02, 6.39, 10.95], [-5.71, 9.16, 12.36], [-7.8, 8.32, 12.54], [-4.25, 5.55, 12.54], [-2.39, 6.09, 12.73], [-5.25, 6.09, 14.12], [-4.94, 8.32, 14.3], [-7.1, 5.55, 14.3], [-7.18, 3.61, 14.49], [-2.16, 6.39, 15.88], [-4.25, 5.55, 16.06], [-7.8, 8.32, 16.06], [-5.94, 8.86, 16.25], [-7.41, 3.32, 17.63], [-7.1, 5.55, 17.82], [-4.94, 8.32, 17.82], [-5.02, 6.39, 18.01], [-5.71, 9.16, 19.39], [-7.8, 8.32, 19.58], [-4.25, 5.55, 19.58], [-2.39, 6.09, 19.77], [-5.26, 6.09, 21.14], [-4.91, 8.31, 21.34], [-7.1, 5.53, 21.33], [-7.15, 3.6, 21.54], [-2.09, 6.38, 22.96], [-10.02, 5.76, 23.17], [-7.79, 8.29, 23.06], [-6.0, 8.99, 23.23], [-3.15, 8.68, 24.64], [-7.4, 5.33, 24.95], [-4.85, 7.94, 24.17], [-5.27, 6.45, 25.1], [-11.05, 6.14, 6.8], [-10.41, 8.1, 7.59], [-12.4, 5.46, 7.73], [-8.4, 9.14, 7.43], [-7.92, 6.33, 8.83], [-10.17, 5.57, 8.83], [-0.67, 2.72, 9.02], [1.16, 3.33, 9.25], [-8.79, 8.84, 10.6], [-8.49, 11.07, 10.8], [-10.65, 8.32, 10.8], [-10.73, 6.39, 10.95], [1.39, 3.61, 12.36], [-0.69, 2.77, 12.54], [-9.96, 5.55, 12.54], [-8.11, 6.09, 12.73], [-10.96, 6.09, 14.12], [-10.66, 8.32, 14.3], [0.0, 0.0, 14.3], [-8.57, 9.16, 14.49], [-7.88, 6.39, 15.88], [-9.96, 5.55, 16.06], [-0.69, 2.77, 16.06], [1.16, 3.32, 16.25], [-8.8, 8.86, 17.63], [0.0, 0.0, 17.82], [-10.66, 8.32, 17.82], [-10.74, 6.39, 18.01], [1.39, 3.61, 19.39], [-0.69, 2.77, 19.58], [-9.96, 5.55, 19.58], [-8.11, 6.09, 19.77], [-10.98, 6.08, 21.14], [2.15, 2.76, 21.32], [4.31, 5.54, 21.32], [-8.6, 9.14, 21.52], [-7.85, 6.37, 22.91], [1.47, 5.63, 23.18], [-0.67, 2.78, 23.05], [1.16, 3.39, 23.27], [-8.82, 8.62, 24.69], [4.02, 5.32, 24.75], [-10.56, 7.88, 24.32], [-10.95, 6.36, 25.13], [0.38, 6.14, 6.8], [-3.3, 2.56, 7.59], [-0.97, 5.46, 7.73], [-1.3, 3.59, 7.43], [-0.82, 0.78, 8.83], [1.27, 5.57, 8.83], [-2.05, 8.27, 9.02], [-4.55, 3.33, 9.25], [-1.69, 3.3, 10.6], [-1.38, 5.52, 10.8], [-3.55, 2.78, 10.8], [0.7, 6.39, 10.95], [-4.33, 3.61, 12.36], [-6.41, 2.77, 12.54], [1.47, 5.55, 12.54], [-1.0, 0.55, 12.73], [0.47, 6.09, 14.12], [-3.55, 2.77, 14.3], [-1.39, 5.55, 14.3], [-1.47, 3.61, 14.49], [-0.77, 0.84, 15.88], [1.47, 5.55, 16.06], [-6.41, 2.77, 16.06], [-4.55, 3.32, 16.25], [-1.7, 3.32, 17.63], [-1.39, 5.55, 17.82], [-3.55, 2.77, 17.82], [0.7, 6.39, 18.01], [-4.33, 3.61, 19.39], [-2.08, 8.32, 19.58], [1.47, 5.55, 19.58], [-1.0, 0.55, 19.77], [0.47, 6.1, 21.17], [-3.57, 2.78, 21.37], [-1.38, 5.55, 21.35], [-1.48, 3.62, 21.51], [-0.78, 0.86, 22.86], [-4.27, 5.79, 23.17], [-6.32, 2.76, 23.11], [-4.52, 3.46, 23.35], [-1.56, 3.19, 24.7], [-1.45, 5.44, 25.16], [-3.4, 2.7, 24.73], [0.61, 6.46, 25.11], [-6.87, 9.34, 37.82], [-9.53, 5.93, 37.82], [-4.57, 9.26, 38.0], [-7.59, 7.16, 36.3], [-8.29, 4.95, 34.66], [-5.63, 8.37, 34.66], [-10.61, 5.05, 34.66], [-7.61, 7.17, 33.04], [-6.92, 9.33, 31.38], [-9.58, 5.93, 31.6], [-4.59, 9.3, 31.41], [-7.73, 7.02, 29.8], [-8.29, 4.88, 27.72], [-5.62, 8.36, 28.35], [-10.57, 4.98, 28.11], [-7.57, 7.38, 26.45], [-2.61, 6.01, 37.82], [-5.27, 2.61, 37.82], [-0.31, 5.94, 38.0], [-3.33, 3.83, 36.3], [0.3, 7.17, 34.66], [-1.36, 5.04, 34.66], [-2.02, 7.26, 34.66], [-3.35, 3.84, 33.04], [-2.65, 6.04, 31.34], [-5.33, 2.62, 31.45], [-0.34, 5.96, 31.39], [-3.33, 3.69, 29.74], [0.32, 7.26, 27.89], [-1.49, 5.21, 28.15], [-1.97, 7.42, 28.13], [-3.49, 4.13, 26.37], [-6.91, 4.9, 37.82], [-5.24, 7.04, 37.82], [-4.6, 4.83, 38.0], [-3.3, 8.27, 36.3], [-4.0, 6.06, 34.66], [-5.66, 3.93, 34.66], [-6.31, 6.16, 34.66], [-3.31, 8.28, 33.04], [-6.92, 4.96, 31.52], [-5.27, 7.09, 31.31], [-4.61, 4.84, 31.35], [-3.23, 8.45, 29.75], [-4.19, 6.08, 28.79], [-5.68, 4.02, 27.97], [-6.46, 6.2, 28.11], [-3.4, 7.01, 26.48], [1.65, 2.68, 37.82], [3.32, 4.82, 37.82], [-8.87, 8.15, 38.0], [-11.89, 6.05, 36.3], [-8.26, 9.39, 34.66], [-9.92, 7.26, 34.66], [2.25, 3.94, 34.66], [-11.9, 6.06, 33.04], [1.6, 2.76, 31.48], [3.31, 4.86, 31.34], [-8.92, 8.16, 31.43], [-11.64, 6.09, 29.82], [-8.26, 9.36, 28.5], [-9.9, 7.21, 27.98], [2.31, 3.85, 28.28], [-12.4, 6.06, 27.03], [-2.64, 1.58, 37.82], [-0.98, 3.72, 37.82], [-0.34, 1.5, 38.0], [0.96, 4.94, 36.3], [0.27, 2.74, 34.66], [-1.4, 0.6, 34.66], [-2.05, 2.83, 34.66], [0.95, 4.95, 33.04], [-2.69, 1.6, 31.51], [-1.04, 3.74, 31.41], [-0.36, 1.53, 31.31], [0.9, 4.94, 29.75], [0.22, 3.08, 27.74], [-1.4, 1.1, 29.0], [-2.08, 3.0, 27.94], [1.92, 5.31, 26.67]], "relaxed_positions_A": [[-5.33, 6.14, 6.8], [-4.69, 8.1, 7.59], [-6.69, 5.46, 7.73], [-7.01, 3.59, 7.43], [-2.21, 6.33, 8.83], [-4.45, 5.57, 8.83], [-7.77, 8.27, 9.02], [-5.94, 8.87, 9.25], [-7.41, 3.3, 10.6], [-7.1, 5.52, 10.8], [-4.94, 8.32, 10.8], [-5.02, 6.39, 10.95], [-5.71, 9.16, 12.36], [-7.8, 8.32, 12.54], [-4.25, 5.55, 12.54], [-2.39, 6.09, 12.73], [-5.25, 6.09, 14.12], [-4.94, 8.32, 14.3], [-7.1, 5.55, 14.3], [-7.18, 3.61, 14.49], [-2.16, 6.39, 15.88], [-4.25, 5.55, 16.06], [-7.8, 8.32, 16.06], [-5.94, 8.86, 16.25], [-7.41, 3.32, 17.63], [-7.1, 5.55, 17.82], [-4.94, 8.32, 17.82], [-5.02, 6.39, 18.01], [-5.71, 9.16, 19.39], [-7.8, 8.32, 19.58], [-4.25, 5.55, 19.58], [-2.39, 6.09, 19.77], [-5.25, 6.09, 21.15], [-4.91, 8.32, 21.32], [-7.1, 5.52, 21.33], [-7.16, 3.59, 21.53], [-2.1, 6.38, 22.95], [-10.02, 5.73, 23.22], [-7.79, 8.28, 23.06], [-5.99, 8.97, 23.21], [-3.14, 8.68, 24.64], [-7.46, 5.33, 25.03], [-4.83, 7.91, 24.18], [-5.27, 6.44, 25.11], [-11.05, 6.14, 6.8], [-10.41, 8.1, 7.59], [-12.4, 5.46, 7.73], [-8.4, 9.14, 7.43], [-7.92, 6.33, 8.83], [-10.17, 5.57, 8.83], [-0.67, 2.72, 9.02], [1.16, 3.33, 9.25], [-8.79, 8.84, 10.6], [-8.49, 11.07, 10.8], [-10.65, 8.32, 10.8], [-10.73, 6.39, 10.95], [1.39, 3.61, 12.36], [-0.69, 2.77, 12.54], [-9.96, 5.55, 12.54], [-8.11, 6.09, 12.73], [-10.96, 6.09, 14.12], [-10.66, 8.32, 14.3], [0.0, 0.0, 14.3], [-8.57, 9.16, 14.49], [-7.88, 6.39, 15.88], [-9.96, 5.55, 16.06], [-0.69, 2.77, 16.06], [1.16, 3.32, 16.25], [-8.8, 8.86, 17.63], [0.0, 0.0, 17.82], [-10.66, 8.32, 17.82], [-10.74, 6.39, 18.01], [1.39, 3.61, 19.39], [-0.69, 2.77, 19.58], [-9.96, 5.55, 19.58], [-8.11, 6.09, 19.77], [-10.98, 6.08, 21.15], [2.15, 2.76, 21.32], [4.31, 5.53, 21.33], [-8.6, 9.14, 21.52], [-7.85, 6.34, 22.91], [1.47, 5.58, 23.21], [-0.66, 2.78, 23.07], [1.18, 3.35, 23.27], [-8.8, 8.59, 24.7], [3.98, 5.29, 24.77], [-10.54, 7.8, 24.31], [-10.94, 6.32, 25.19], [0.38, 6.14, 6.8], [-3.3, 2.56, 7.59], [-0.97, 5.46, 7.73], [-1.3, 3.59, 7.43], [-0.82, 0.78, 8.83], [1.27, 5.57, 8.83], [-2.05, 8.27, 9.02], [-4.55, 3.33, 9.25], [-1.69, 3.3, 10.6], [-1.38, 5.52, 10.8], [-3.55, 2.78, 10.8], [0.7, 6.39, 10.95], [-4.33, 3.61, 12.36], [-6.41, 2.77, 12.54], [1.47, 5.55, 12.54], [-1.0, 0.55, 12.73], [0.47, 6.09, 14.12], [-3.55, 2.77, 14.3], [-1.39, 5.55, 14.3], [-1.47, 3.61, 14.49], [-0.77, 0.84, 15.88], [1.47, 5.55, 16.06], [-6.41, 2.77, 16.06], [-4.55, 3.32, 16.25], [-1.7, 3.32, 17.63], [-1.39, 5.55, 17.82], [-3.55, 2.77, 17.82], [0.7, 6.39, 18.01], [-4.33, 3.61, 19.39], [-2.08, 8.32, 19.58], [1.47, 5.55, 19.58], [-1.0, 0.55, 19.77], [0.47, 6.1, 21.18], [-3.57, 2.79, 21.37], [-1.38, 5.54, 21.35], [-1.47, 3.61, 21.52], [-0.78, 0.84, 22.88], [-4.29, 5.77, 23.21], [-6.32, 2.77, 23.1], [-4.52, 3.45, 23.34], [-1.57, 3.2, 24.71], [-1.46, 5.44, 25.21], [-3.42, 2.71, 24.77], [0.59, 6.46, 25.09], [-6.82, 9.3, 37.86], [-9.48, 5.89, 37.86], [-4.52, 9.22, 38.04], [-7.54, 7.12, 36.34], [-8.24, 4.91, 34.71], [-5.57, 8.33, 34.71], [-10.55, 5.01, 34.7], [-7.56, 7.13, 33.08], [-6.9, 9.34, 31.42], [-9.56, 5.93, 31.59], [-4.54, 9.28, 31.46], [-7.72, 7.05, 29.82], [-8.28, 4.87, 27.76], [-5.59, 8.35, 28.41], [-10.55, 4.99, 28.16], [-7.59, 7.41, 26.46], [-2.56, 5.97, 37.86], [-5.22, 2.57, 37.86], [-0.26, 5.9, 38.04], [-3.28, 3.79, 36.34], [0.35, 7.13, 34.71], [-1.31, 5.0, 34.71], [-1.96, 7.22, 34.7], [-3.29, 3.8, 33.08], [-2.66, 6.05, 31.37], [-5.3, 2.63, 31.47], [-0.34, 5.95, 31.48], [-3.31, 3.72, 29.8], [0.38, 7.3, 27.92], [-1.4, 5.23, 28.13], [-1.94, 7.45, 28.12], [-3.46, 4.13, 26.39], [-6.85, 4.86, 37.86], [-5.19, 7.0, 37.86], [-4.55, 4.79, 38.04], [-3.25, 8.23, 36.34], [-3.94, 6.02, 34.71], [-5.61, 3.89, 34.71], [-6.26, 6.12, 34.7], [-3.26, 8.24, 33.08], [-6.9, 4.96, 31.52], [-5.26, 7.09, 31.29], [-4.59, 4.82, 31.44], [-3.19, 8.45, 29.77], [-4.11, 6.09, 28.79], [-5.62, 4.05, 28.01], [-6.47, 6.22, 28.1], [-3.37, 7.0, 26.45], [1.7, 2.65, 37.86], [3.37, 4.78, 37.86], [-8.81, 8.11, 38.04], [-11.84, 6.01, 36.34], [-8.21, 9.35, 34.71], [-9.87, 7.22, 34.71], [2.3, 3.9, 34.7], [-11.85, 6.02, 33.08], [1.62, 2.73, 31.5], [3.32, 4.85, 31.43], [-8.88, 8.15, 31.5], [-11.69, 6.07, 29.85], [-8.21, 9.36, 28.45], [-9.92, 7.23, 28.05], [2.35, 3.93, 28.33], [-12.42, 6.07, 27.01], [-2.59, 1.54, 37.86], [-0.92, 3.68, 37.86], [-0.29, 1.46, 38.04], [1.02, 4.9, 36.34], [0.32, 2.7, 34.71], [-1.34, 0.56, 34.71], [-2.0, 2.79, 34.7], [1.0, 4.91, 33.08], [-2.68, 1.59, 31.51], [-1.04, 3.74, 31.43], [-0.32, 1.51, 31.4], [0.92, 4.93, 29.85], [0.3, 3.0, 27.98], [-1.44, 1.02, 28.99], [-2.02, 3.02, 28.02], [1.84, 5.3, 26.65]], "largest_force_eV_per_A": 0.04}, "notes_on_the_results": {"warnings": ["The joined cell has rearranged, moving an atom of Pd in Pd₃S by 1.2 Å, and another search could end elsewhere.", "Alone, the slab of Pd₃S has rearranged, moving an atom of Pd by 1.6 Å. Its bare levels are that slab's, and the work is measured against it."]}, "run_times": ["structure search with the learned potential PET-MAD and D3 (212 atoms): 724 s on 16 vCPUs (AMD EPYC).", "r²SCAN+rVV10 potentials and edges of a bulk crystal in our DFT code (8 atoms): 5 s on 16 vCPUs (AMD EPYC).", "HSE06 band edges of a bulk crystal in our DFT code (8 atoms): 9 s on 16 vCPUs (AMD EPYC).", "r²SCAN+rVV10 relaxation of a slab in our DFT code, 5 runs (80 to 212 atoms): 130 to 1,004 s each on 16 vCPUs (AMD EPYC).", "r²SCAN+rVV10 single point of a slab in our DFT code, 2 runs (212 atoms): 508 to 690 s each on 60 vCPUs (AMD EPYC, Intel Xeon).", "r²SCAN+rVV10 single point of a slab in our DFT code, 3 runs (80 to 132 atoms): 148 to 488 s each on 16 vCPUs (AMD EPYC, Intel Xeon)."]}